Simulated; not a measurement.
{"material": "Pm-3m LaCd(110) on Pm-3m LaAlO₃(110)", "family": "metals on semiconductors and insulators", "design": {"substrate": "LaAlO3 Pm-3m", "film": "LaCd", "fit": 1}, "method": "One abrupt interface between two stoichiometric slabs in vacuum, at 0 K, with the film strained to the substrate. Indices are on the axes of each space group's standard setting. Each crystal was relaxed beforehand in r²SCAN+rVV10 in VASP. The learned potential PET-MAD ranked its faces and endings, and with D3 chose the arrangement, and but for magnetic metals and some other magnets set the film's thinning and inner displacements and each slab's far face, which DFT holds as they are. r²SCAN+rVV10 in our DFT code (PAW, 480 eV, dipole correction) relaxed up to 6 Å on each side of the interface, and the same atoms of each slab alone, for up to three pairs of endings. The values are those of the pair with the highest work of separation less the cost of its two cuts, which is the potential's less what the bare slabs gain in DFT. Band edges are those of the unstrained bulk crystals in HSE06, plus any spin–orbit shift from r²SCAN in VASP, lined up by the atoms' potentials in each slab's middle, and followed to the interface along any field there.", "check_against_measurements": {"summary": "The barriers were compared with published measurements on 249 pairs, whatever face was measured and with a pair's two barriers related by its measured gap, and were 0.45 eV off for electrons and 0.53 for holes (root mean square), with the largest misses on wide gaps. Their differences between two substrates under one metal beat predicting none, though for electrons only narrowly without the gaps of over 5 eV, but those between two metals on one substrate didn't: they were 0.44 eV off against 0.38, though 70% of those measured at 0.2 eV or more had the right sign. The works were compared with those of 62 pairs, mostly from liquid drops on ceramics or glass and then raised by 28% (the median by which the solid metals' calculated surface energies exceed their liquids' measured surface tensions), and were 0.76 J/m² too high on average, most of all on nitrides, SiC and diamond, and their differences were worse than predicting none (1.04 against 0.54 J/m²). The dipole is unchecked. Where two metals' barriers were calculated to differ by 0.65 eV or more, the measured difference was typically a third of that, so a ranking of metals is the calculation's, and may not hold in real contacts. The 25 electron barriers that were calculated at 0.6 eV or less, with 1.5 eV or more for holes, were 0.5 eV too low on average. About a fifth of the library was added after this comparison: most of its magnets, ordered alloys and semimetals, every crystal of over 24 atoms, and those with Pr, Nd or a noble gas. Eleven electron barriers with those metals, seven of them Cr's, were then 0.77 eV off, or 0.43 without Cr on BN, which was 2.2 eV too low. Three more were stopped unfinished.", "properties": {"electron barrier": {"bar": "missed, with an error in a change of substrate of 0.63 eV, against a bar of 0.40 and 1.31 for predicting no change", "least_change_taken_as_resolved": "0.65 eV"}, "hole barrier": {"bar": "missed, with an error in a change of substrate of 0.80 eV, against a bar of 0.40 and 1.71 for predicting no change", "least_change_taken_as_resolved": "0.8 eV"}}, "failed": {"a barrier's change between two metals on one substrate": "an error of 0.44 eV, against a bar of 0.40 and 0.38 for predicting no change", "work of separation": "an error in a change of 1.04 J/m², against a bar of 0.45 and 0.54 for predicting no change"}}, "known_limit": "Against measurements of liquid metals on crystals with a gap, this method's works of separation did worse than predicting no change. They are those of ideal, clean faces, and can be many times the measured ones, above all on diamond, SiC and nitrides.", "warnings": ["Nothing tests how far the two crystals would react in time, or whether this interface could be grown. Other faces, endings or oxygen contents can give very different values."], "caution": "Some of these results are doubtful; see the notes after them.", "substrate": {"formula": "LaAlO3", "space_group": "Pm-3m", "lattice_lengths_A": [3.775, 3.775, 3.775], "face": "(110)", "cells_in_the_ending": 1, "outer_planes_before_relaxing": "O, LaAlO at 1.3 Å, O₂ at 2.7 Å (the cut goes through a plane of O₂, and leaves it partly filled, with O)", "on_the_relaxed_bare_face": "each element's outermost atom lies at a depth of 0.0 Å for O, 0.9 Å for La and 1.1 Å for Al", "hse06_gap_eV": 4.87, "r2scan_rvv10_gap_without_spin_orbit_coupling_eV": 4.0, "spin_orbit_coupling_included": true, "bare_ionisation_energy_eV": 7.39, "bare_electron_affinity_eV": 2.52}, "film": {"formula": "LaCd", "space_group": "Pm-3m", "lattice_lengths_A": [3.905, 3.905, 3.905], "face": "(110)", "cells_in_the_ending": 1, "outer_planes_before_relaxing": "LaCd, LaCd at 2.8 Å", "on_the_relaxed_bare_face": "each element's outermost atom lies at a depth of 0.0 Å for La and 0.4 Å for Cd", "note": "The lattice lengths are the unstrained crystal's, and the bare levels the strained film's.", "bare_work_function_eV": 3.15}, "fit": "1 cell of LaCd(110) on 1 of LaAlO₃(110), with [001] along [001], in 20.2 Å² and 45 atoms; the film is strained by −3.3% and −3.3% in the plane and +3.5% along its normal", "values": {"electron_barrier_eV": 0.4, "hole_barrier_eV": 4.47, "work_of_separation_J_per_m2": 2.04, "shortest_distance_across_A": 2.52, "interface_dipole_eV": 0.23}, "standard_errors": {}, "definitions": {"electron_barrier_eV": "The substrate's conduction edge less the Fermi level.", "hole_barrier_eV": "The Fermi level less the substrate's valence edge.", "work_of_separation_J_per_m2": "The energy to part the interface into two relaxed slabs, with the film still strained.", "shortest_distance_across_A": "The shortest distance between an atom of the substrate and one of the film.", "interface_dipole_eV": "How far joining raises the film's levels against the substrate's, from where a common vacuum level puts them."}, "search": ["the learned potential PET-MAD, with D3's dispersion, relaxed 32 placings, and has a work of separation of 2.25 J/m² for this one", "LaAlO₃ ends, before relaxing and in one cell of its face, in O, LaAlO at 1.3 Å, O₂ at 2.7 Å (the cut goes through a plane of O₂, and leaves it partly filled, with O)", "LaCd ends, before relaxing and in one cell of its face, in LaCd, LaCd at 2.8 Å"], "other_endings": [], "bonding": "shortest distance across 2.52 Å (La–O, the film's atom first); contacts within 1.17 times their covalent radii and 0.7 Å of both atoms' shortest: La–O 14.9 per nm² at 2.52–2.66 Å", "structure": {"cell_A": [[3.775, 0.0, 0.0], [0.0, 5.338, 0.0], [0.0, 0.0, 44.8]], "symbols": "O La Al O O O La Al O O O La Al O O O La Al O O O La Al O O O La Al O O O La Al O O La Cd La Cd La Cd La Cd La Cd", "substrate_atoms": 35, "positions_from_the_learned_potential_A": [[1.89, 4.32, 6.7], [0.0, 5.28, 7.67], [1.89, 2.82, 7.78], [0.0, 2.53, 7.6], [1.89, 1.28, 8.91], [1.89, 3.9, 9.23], [3.77, 2.65, 10.41], [1.89, 0.0, 10.39], [0.0, 0.02, 10.39], [1.89, 4.06, 11.79], [1.89, 1.38, 11.68], [0.0, 0.0, 13.06], [1.89, 2.67, 13.06], [0.0, 2.67, 13.06], [1.89, 1.33, 14.4], [1.89, 4.0, 14.4], [0.0, 2.67, 15.73], [1.89, 0.0, 15.73], [0.0, 0.0, 15.73], [1.89, 4.0, 17.07], [1.89, 1.33, 17.07], [0.0, 0.0, 18.4], [1.89, 2.67, 18.4], [0.0, 2.67, 18.4], [1.89, 1.36, 19.8], [1.89, 4.02, 19.74], [3.77, 2.67, 21.02], [1.89, 5.32, 21.08], [0.0, 0.01, 21.11], [1.89, 3.94, 22.36], [1.89, 1.24, 22.54], [0.0, 5.32, 23.73], [1.89, 2.68, 23.72], [0.0, 2.59, 23.78], [1.89, 4.0, 25.0], [0.01, 3.16, 38.1], [1.9, 0.49, 37.72], [0.01, 0.48, 35.0], [1.9, 3.16, 35.38], [0.01, 3.15, 32.3], [1.9, 0.49, 32.3], [0.01, 0.55, 29.56], [1.9, 3.25, 29.27], [0.0, 3.11, 26.39], [1.9, 0.57, 26.84]], "relaxed_positions_A": [[1.89, 4.32, 6.7], [0.0, 5.28, 7.67], [1.89, 2.82, 7.78], [0.0, 2.53, 7.6], [1.89, 1.28, 8.91], [1.89, 3.9, 9.23], [3.77, 2.65, 10.41], [1.89, 0.0, 10.39], [0.0, 0.02, 10.39], [1.89, 4.06, 11.79], [1.89, 1.38, 11.68], [0.0, 0.0, 13.06], [1.89, 2.67, 13.06], [0.0, 2.67, 13.06], [1.89, 1.33, 14.4], [1.89, 4.0, 14.4], [0.0, 2.67, 15.73], [1.89, 0.0, 15.73], [0.0, 0.0, 15.73], [1.89, 4.0, 17.07], [1.89, 1.33, 17.07], [0.0, 0.0, 18.4], [1.89, 2.67, 18.4], [0.0, 2.67, 18.4], [1.89, 1.36, 19.77], [1.89, 4.03, 19.7], [3.77, 2.66, 21.06], [1.89, 5.33, 21.08], [-0.0, 0.02, 21.07], [1.89, 3.93, 22.32], [1.89, 1.27, 22.5], [0.0, 5.38, 23.79], [1.89, 2.71, 23.7], [0.0, 2.62, 23.75], [1.89, 4.01, 24.99], [0.0, 3.16, 38.16], [1.89, 0.5, 37.79], [-0.0, 0.49, 35.06], [1.89, 3.16, 35.44], [0.0, 3.16, 32.36], [1.89, 0.49, 32.36], [0.0, 0.5, 29.54], [1.89, 3.18, 29.25], [0.0, 3.07, 26.37], [1.89, 0.55, 26.83]], "largest_force_eV_per_A": 0.021}, "notes_on_the_results": {"warnings": ["LaAlO₃'s bare levels, and so the dipole, are those of its partly filled plane, and may be far from a real surface's. So may the line-up, where the crystals hardly bond."]}, "run_times": ["structure search with the learned potential PET-MAD and D3 (45 atoms): 115 s on 16 vCPUs (AMD EPYC).", "r²SCAN+rVV10 potentials and edges of a bulk crystal in our DFT code (5 atoms): 4 s on 16 vCPUs (AMD EPYC).", "HSE06 band edges of a bulk crystal in our DFT code (5 atoms): 5 s on 16 vCPUs (AMD EPYC).", "r²SCAN+rVV10 relaxation of a slab in our DFT code, 3 runs (10 to 45 atoms): 22 to 120 s each on 16 vCPUs (AMD EPYC, Intel Xeon).", "r²SCAN+rVV10 single point of a slab in our DFT code, 3 runs (10 to 45 atoms): 11 to 84 s each on 16 vCPUs (AMD EPYC, Intel Xeon)."]}